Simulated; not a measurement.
{"formula": "Y3ONTe2", "space_group": "Pnma", "property": "lattice thermal conductivity", "of": {"temperature_K": 600}, "method": {"name": "the phonons' Boltzmann equation with three-phonon, four-phonon and isotope scattering, and wave-like tunnelling between branches, on forces from r²SCAN", "program": "The DFT code, phono3py 4.13 and FourPhonon 1.3, with our own scripts for the force constants", "known_error": "In our test of r²SCAN near 300 K on 44 crystals that are bonded in three dimensions, it lay typically 13% above single crystals' measured values and 50% above polycrystals', and one in ten was off by a factor of 2."}, "notes": ["The crystal is taken as perfectly ordered, and any mixing of its elements on one kind of site, as in a solid solution, would usually lower the conductivity, and greatly if their masses differ widely.", "The conductivity is a mean over directions, for the perfect lattice as it is at 0 K, whether or not that survives to this temperature.", "The force constants were fitted to the forces in 50 randomly displaced supercells, with Born charges found by perturbation theory with r²SCAN.", "The strongest bonds set the cubic forces' share, which says little of a loosely held atom.", "The carriers' medians are weighted by the heat that each mode carries, and that of the free path needn't be the product of the other two. These medians follow whichever modes still carry the heat, so more scattering can raise them.", "The carriers' speed along a direction is only its part that way, and the figures that name no direction are of the mean.", "Branches are counted from the lowest at each wavevector.", "The phonons' mesh has 195 wavevectors, and a listed mode's share of the heat is that of all its equivalent wavevectors together. The modes nearest Γ also stand for the longer waves that the mesh misses, so their shares, and those of the lowest frequencies, depend on the mesh.", "Tunnelling between branches is in the conductivity, and is left out of the shares of the heat and of the medians.", "An element's sites are numbered in the order in which the structure lists them.", "Wavevectors q are in the reciprocal axes of the conventional cell.", "The values leave out spin–orbit coupling.", "The remaining notes are on the crystal's structure and ground state.", "The gap in r²SCAN is typically 20 to 30% too narrow, by our tests."], "structure": {"cell": {"a": 13.313, "b": 4.056, "c": 12.116}, "sites": [["Y", "4c", 0.0199, 0.25, 0.1193], ["Y", "4c", 0.1881, 0.25, 0.853], ["Y", "4c", 0.395, 0.25, 0.1164], ["O", "4c", 0.04, 0.25, 0.9336], ["N", "4c", 0.3688, 0.25, 0.2902], ["Te", "4c", 0.2718, 0.25, 0.5724], ["Te", "4c", 0.4328, 0.25, 0.8491]], "relaxed_in": "r²SCAN", "starting_structure": "a guess, made by putting other elements into another crystal's structure, and relaxing or resizing it with learned potentials"}, "values": {"conductivity_W_per_m_K": 1.4, "conductivity_by_axis_W_per_m_K": {"a": 0.79, "b": 2.5, "c": 1.1}, "isotopically_pure_conductivity_W_per_m_K": 1.5, "conductivity_in_100_nm_grains_W_per_m_K": 1.3, "conductivity_by_axis_within_one_100_nm_grain_W_per_m_K": {"a": 0.67, "b": 2.2, "c": 0.9}, "frequency_below_which_heat_is_carried_in_100_nm_grains_cm-1": {"50%": 57, "90%": 202}, "percent_of_heat_by_the_lowest_three_branches_in_100_nm_grains": 36, "lattice_thermal_diffusivity_mm2_per_s": 0.84, "isochoric_heat_capacity_MJ_per_m3_K": 1.71, "heat_carriers": {"median_free_path_nm": 8.8, "median_speed_km_per_s": 1.9, "median_lifetime_ps": 4.5, "percent_of_heat_capacity_that_carries_half_the_heat": 1.7}, "heat_carriers_along_the_best_direction": {"median_speed_km_per_s": 1.4, "median_lifetime_ps": 3.4, "percent_of_heat_capacity_that_carries_half_the_heat": 3.1}, "heat_carriers_along_the_worst_direction": {"median_speed_km_per_s": 1.6, "median_lifetime_ps": 7.3, "percent_of_heat_capacity_that_carries_half_the_heat": 0.23}, "frequency_below_which_heat_is_carried_cm-1": {"50%": 48, "90%": 173}, "percent_of_heat_by_frequency_cm-1": {"0 to 50": 52, "50 to 100": 25, "100 to 150": 11, "150 to 200": 4, "200 to 250": 2, "250 to 300": 0, "300 to 350": 0, "350 to 400": 1, "400 to 450": 2, "over 450": 4}, "percent_of_heat_by_branch": {"1": 13, "2": 18, "3": 12, "4": 5, "5": 7, "6": 3, "7 to 84": 42}, "modes_that_carry_the_most_heat": [{"branch": 3, "at": "q = (0, 1/13, 0)", "equivalent_wavevectors": 2, "frequency_cm-1": 30, "speed_km_per_s": 4.6, "lifetime_ps": 22, "percent_of_heat": 4.2}, {"branch": 3, "at": "q = (0, 1/13, 1/5)", "equivalent_wavevectors": 4, "frequency_cm-1": 36, "speed_km_per_s": 4.1, "lifetime_ps": 10, "percent_of_heat": 2.7}, {"branch": 2, "at": "q = (1/3, 1/13, 1/5)", "equivalent_wavevectors": 8, "frequency_cm-1": 29, "speed_km_per_s": 2.5, "lifetime_ps": 12, "percent_of_heat": 2.6}, {"branch": 2, "at": "q = (1/3, 1/13, 0)", "equivalent_wavevectors": 4, "frequency_cm-1": 25, "speed_km_per_s": 2.4, "lifetime_ps": 18, "percent_of_heat": 2.0}, {"branch": 2, "at": "q = (0, 0, 1/5)", "equivalent_wavevectors": 2, "frequency_cm-1": 14, "speed_km_per_s": 2.5, "lifetime_ps": 43, "percent_of_heat": 2.0}, {"branch": 5, "at": "q = (1/3, 0, 1/5)", "equivalent_wavevectors": 4, "frequency_cm-1": 42, "speed_km_per_s": 3.6, "lifetime_ps": 7.4, "percent_of_heat": 1.9}, {"branch": 4, "at": "q = (1/3, 0, 0)", "equivalent_wavevectors": 2, "frequency_cm-1": 35, "speed_km_per_s": 3.9, "lifetime_ps": 8.6, "percent_of_heat": 1.8}, {"branch": 1, "at": "q = (0, 0, 1/5)", "equivalent_wavevectors": 2, "frequency_cm-1": 13, "speed_km_per_s": 2.4, "lifetime_ps": 38, "percent_of_heat": 1.6}], "heat_capacity_weighted_anharmonic_linewidth_percent_of_frequency": 3.2, "cubic_forces_at_classical_thermal_displacements_percent_of_harmonic": 22, "four_phonon_percent_of_heat_carrying_phonons_scattering": 12, "tunnelling_percent_of_conductivity": 17}, "ground_state": {"method": "r²SCAN", "program": "dft", "energy_above_hull_meV_per_atom": 0, "magnetic_order": "none"}, "notes_on_the_results": {"notes": ["The conductivity would be 13% higher without four-phonon scattering, and 3% lower in the relaxation-time approximation.", "Our own correction for the longest sound waves, which phono3py's mesh samples poorly, gives 10% of the conductivity.", "The grains' walls are taken to scatter every phonon. The conductivity in grains includes 0.25 W/(m K) of tunnelling, which was calculated again with the walls' scattering added to the modes' widths. The values by axis within one grain include tunnelling.", "Tunnelling isn't calculated again for the mean values without four-phonon scattering and with one isotope of each element, but is held at 0.25 W/(m K).", "By the fitted force constants, the lowest optical mode at Γ is 31 cm⁻¹, moving the atoms mostly along b, with 56% of its kinetic energy on Te (39% on Te2 and 17% on Te1) and 40% on Y (18% on Y3 and 12% on Y2); and the lowest mode of the waves that double the cell, at q = (1/2, 0, 0), is 21 cm⁻¹, moving the atoms mostly along b, with 49% of its kinetic energy on Te (29% on Te2 and 21% on Te1) and 46% on Y (17% on Y3 and 15% on Y2). Under 40 cm⁻¹ the fit can be off by tens of cm⁻¹, and can hide a weak instability. A mode can be low because its atoms are heavy, so these shares needn't show which atom is held most loosely.", "A separate calculation of its harmonic spectrum, by frozen waves, found no imaginary mode at its own wavevectors."]}, "run_times": {"this_property": ["Drawing of randomly displaced supercells: 2 s on 4 vCPUs (Intel Xeon).", "r²SCAN single point, 54 runs: from 16 s (140 atoms, 2 k-points) to 3.4 min (140 atoms, 2×2×2 k-mesh) on 16 vCPUs, summing to 52 min.", "r²SCAN DFPT permittivity and Born charges with their ground state (28 atoms, 40 k-points, 120-point k-mesh for the density and further k-points of its own for the field's response): 8.6 min on 16 vCPUs (Intel Xeon).", "phono3py and FourPhonon, phonon Boltzmann transport with three-phonon scattering and randomly sampled four-phonon processes, after a fit of force constants to given forces (28 atoms, 195 three-phonon q-points): 7.5 min on 16 vCPUs (AMD EPYC).", "Together these used 18 vCPU-hours."]}}